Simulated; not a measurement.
{"series": "Wet etching by F⁻, with 2 further water molecules: Si–SiH₃, with H or OH on the centre", "what_changes": "the number of OH groups on the centre", "about": "These values are gathered from the members' own records, and the series may have further members that aren't given here. A pair of members is compared in the methods that have both. The methods disagree on it if two put it in opposite orders, each by more than any stated margin, and it's otherwise too close to tell if one is within that margin. Signs are counted likewise. A percentage is null where the mean size is within the margin. Agreement between methods doesn't show that they're right.", "quantities": [{"quantity": "the free-energy barrier at 25 °C, in kJ/mol, as the largest rise from the separate reactants, their complex or an intermediate", "methods_and_checks": ["Each cluster is a free molecule, whose name gives the bond that breaks after a dash, or as atoms 1 and 2 of its SMILES, and one step's rate isn't a film's etch rate. The functionals' values are def2-TZVPD single points by PySCF 2.15.1, in SMD water unless another continuum is named, on B3LYP-D4's structures, which a learned potential proposed, and with B3LYP-D4's vibrations. Any CCSD(T) is Psi4 1.11's DLPNO, with MP2's correction to the basis limit and ωB97M-V's solvation. The separate reactants are the cluster alone, and the etchant with its waters, each at 1 mol/L but for water, which is pure. Every method's barrier is along the path whose top is the lowest found by ωB97M-V, though it may start from a minimum beside that path, and every method's highest free energy is on that same path, which needn't be the lowest by the other methods. These calculations missed their check against measurements. ωB97M-V's barriers are 13 kJ/mol (17%) off on average for molecules in water, and order 49 of 53 clearly different pairs rightly, but its differences are about as far off as the measured ones are large. Against films' etch rates it's 27 kJ/mol (30%) off for Si, Ge and their compounds, and 44 (54%) too low for metals' oxides. It orders only 24 of 35 clear pairs of films rightly, and wrongly makes nitride faster than silica in dilute HF, and Ge slower than Si in H₂O₂."], "members": [{"member": "SiH₃–SiH₃", "note": "Associative. Its record lists a doubt.", "ωB97M-V": 71.1, "PBE0-D3(BJ)": 83.6, "r²SCAN-D4": 79.5, "LC-ωPBE-D3(BJ)": 97.7, "CCSD(T)": 75.7, "ωB97M-V in C-PCM": 68.0}, {"member": "Si(OH)₃–SiH₃", "note": "Associative. Its record lists a doubt.", "ωB97M-V": 35.0, "PBE0-D3(BJ)": 43.7, "r²SCAN-D4": 42.6, "LC-ωPBE-D3(BJ)": 59.2, "CCSD(T)": 40.7, "ωB97M-V in C-PCM": 35.6}], "agreement": {"margin": 4.0, "all methods": {"on_each_member's_sign": {"agree": 2, "disagree": 0}, "on_each_pair's_order": {"agree": 1, "disagree": 0}}, "PBE0-D3(BJ) against ωB97M-V": {"on_each_member's_sign": {"agree": 2, "disagree": 0}, "on_each_pair's_order": {"agree": 1, "disagree": 0}, "mean_difference": 10.6, "mean_absolute_difference_as_percent_of_the_mean_size": 20.0, "mean_absolute_difference_in_changes_between_members_as_percent_of_their_mean_size": 10.5}, "r²SCAN-D4 against ωB97M-V": {"on_each_member's_sign": {"agree": 2, "disagree": 0}, "on_each_pair's_order": {"agree": 1, "disagree": 0}, "mean_difference": 8.0, "mean_absolute_difference_as_percent_of_the_mean_size": 15.1, "mean_absolute_difference_in_changes_between_members_as_percent_of_their_mean_size": 2.2}, "LC-ωPBE-D3(BJ) against ωB97M-V": {"on_each_member's_sign": {"agree": 2, "disagree": 0}, "on_each_pair's_order": {"agree": 1, "disagree": 0}, "mean_difference": 25.4, "mean_absolute_difference_as_percent_of_the_mean_size": 47.9, "mean_absolute_difference_in_changes_between_members_as_percent_of_their_mean_size": 6.6}, "CCSD(T) against ωB97M-V": {"on_each_member's_sign": {"agree": 2, "disagree": 0}, "on_each_pair's_order": {"agree": 1, "disagree": 0}, "mean_difference": 5.15, "mean_absolute_difference_as_percent_of_the_mean_size": 9.7, "mean_absolute_difference_in_changes_between_members_as_percent_of_their_mean_size": 3.0}, "ωB97M-V in C-PCM against ωB97M-V": {"on_each_member's_sign": {"agree": 2, "disagree": 0}, "on_each_pair's_order": {"agree": 1, "disagree": 0}, "mean_difference": -1.25, "mean_absolute_difference_as_percent_of_the_mean_size": 3.5, "mean_absolute_difference_in_changes_between_members_as_percent_of_their_mean_size": 10.2}}}, {"quantity": "the path's highest free energy above the separate reactants at 25 °C, in kJ/mol", "methods_and_checks": ["Each cluster is a free molecule, whose name gives the bond that breaks after a dash, or as atoms 1 and 2 of its SMILES, and one step's rate isn't a film's etch rate. The functionals' values are def2-TZVPD single points by PySCF 2.15.1, in SMD water unless another continuum is named, on B3LYP-D4's structures, which a learned potential proposed, and with B3LYP-D4's vibrations. Any CCSD(T) is Psi4 1.11's DLPNO, with MP2's correction to the basis limit and ωB97M-V's solvation. The separate reactants are the cluster alone, and the etchant with its waters, each at 1 mol/L but for water, which is pure. Every method's barrier is along the path whose top is the lowest found by ωB97M-V, though it may start from a minimum beside that path, and every method's highest free energy is on that same path, which needn't be the lowest by the other methods. These calculations missed their check against measurements. ωB97M-V's barriers are 13 kJ/mol (17%) off on average for molecules in water, and order 49 of 53 clearly different pairs rightly, but its differences are about as far off as the measured ones are large. Against films' etch rates it's 27 kJ/mol (30%) off for Si, Ge and their compounds, and 44 (54%) too low for metals' oxides. It orders only 24 of 35 clear pairs of films rightly, and wrongly makes nitride faster than silica in dilute HF, and Ge slower than Si in H₂O₂."], "members": [{"member": "SiH₃–SiH₃", "ωB97M-V": 71.1, "PBE0-D3(BJ)": 83.6, "r²SCAN-D4": 79.5, "LC-ωPBE-D3(BJ)": 97.7, "CCSD(T)": 75.7, "ωB97M-V in C-PCM": 68.0}, {"member": "Si(OH)₃–SiH₃", "ωB97M-V": 35.0, "PBE0-D3(BJ)": 40.4, "r²SCAN-D4": 34.7, "LC-ωPBE-D3(BJ)": 59.2, "CCSD(T)": 40.7, "ωB97M-V in C-PCM": 29.7}], "agreement": {"margin": 4.0, "all methods": {"on_each_member's_sign": {"agree": 2, "disagree": 0}, "on_each_pair's_order": {"agree": 1, "disagree": 0}}, "PBE0-D3(BJ) against ωB97M-V": {"on_each_member's_sign": {"agree": 2, "disagree": 0}, "on_each_pair's_order": {"agree": 1, "disagree": 0}, "mean_difference": 8.95, "mean_absolute_difference_as_percent_of_the_mean_size": 16.9, "mean_absolute_difference_in_changes_between_members_as_percent_of_their_mean_size": 19.7}, "r²SCAN-D4 against ωB97M-V": {"on_each_member's_sign": {"agree": 2, "disagree": 0}, "on_each_pair's_order": {"agree": 1, "disagree": 0}, "mean_difference": 4.05, "mean_absolute_difference_as_percent_of_the_mean_size": 8.2, "mean_absolute_difference_in_changes_between_members_as_percent_of_their_mean_size": 24.1}, "LC-ωPBE-D3(BJ) against ωB97M-V": {"on_each_member's_sign": {"agree": 2, "disagree": 0}, "on_each_pair's_order": {"agree": 1, "disagree": 0}, "mean_difference": 25.4, "mean_absolute_difference_as_percent_of_the_mean_size": 47.9, "mean_absolute_difference_in_changes_between_members_as_percent_of_their_mean_size": 6.6}, "CCSD(T) against ωB97M-V": {"on_each_member's_sign": {"agree": 2, "disagree": 0}, "on_each_pair's_order": {"agree": 1, "disagree": 0}, "mean_difference": 5.15, "mean_absolute_difference_as_percent_of_the_mean_size": 9.7, "mean_absolute_difference_in_changes_between_members_as_percent_of_their_mean_size": 3.0}, "ωB97M-V in C-PCM against ωB97M-V": {"on_each_member's_sign": {"agree": 2, "disagree": 0}, "on_each_pair's_order": {"agree": 1, "disagree": 0}, "mean_difference": -4.2, "mean_absolute_difference_as_percent_of_the_mean_size": 7.9, "mean_absolute_difference_in_changes_between_members_as_percent_of_their_mean_size": 6.1}}}]}